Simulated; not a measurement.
{"property": "cleavage", "host": "BN", "host_structure": "wurtzite", "plane": "(0 0 0 1)", "series": ["The cleavage of wurtzite BN", "The cleavage of wurtzite crystals on (0 0 0 1)"], "definition": "The work of separation is the energy to part the crystal at a cut, per unit area, and so is the sum of the two new faces' energies. The rigid one moves the two sides apart with no atom relaxed, and the traction is its slope with the opening. The cut is the one with the lowest relaxed work that was found in the plane's own cell, and the lowest work also counts any wider cell that was searched. Griffith's toughness is the stress intensity at which a sharp mode-I crack on this plane releases the lowest work, by anisotropic elasticity in plane strain. It is given as a range over the directions of the crack's front. It leaves out lattice trapping and plastic flow, so a ductile metal's real toughness is far higher. The z axis is the plane's normal, so a slab's upper face is (0 0 0 1).", "method": "r²SCAN in VASP 6.6.1 (a patched build), on 20 atoms that are 21.0 Å thick, in a cell of 2.54 × 2.54 Å at 60°, with about 12.5 Å of vacuum once they're apart. The learned potential PET-MAD ranked 3 cuts of the plane's own cell, and searched the lowest for other forms, in 62 relaxations from shakes and bursts of heat. It searched 1 doubled cell and the 2×2 one likewise, for reconstructions and stepped cuts, in 3528 more. r²SCAN then relaxed the starts that are listed, and every value and structure here is DFT's. No atom was added or removed, and a reconstruction of a longer period would be missed. Forms in which N or O pairs as in a molecule were left out, where there was any other. Proposed forms in which a layer peels off were left out, since in a metastable crystal they begin another phase. So were clean faces on which the search's heat or hard shakes had put an atom on another element's site, or sunk one metal below another, which takes diffusion. The slab's middle, with 4 of its atoms, was held as in the crystal. The rest was relaxed on 75 k-points, and the energy is on 225 k-points, with Gaussian smearing of 0.1 eV and, where its faces differ, a dipole correction. A relaxation had that only if the slab has a gap and its two vacuum levels differ by over 1 eV. The closed cell has the same points in the plane, and its cut was opened by lengthening its third vector, with fewer points along that as it opens. All values are from plane waves to 600 eV and the PAW datasets B_GW and N_GW_new. Stresses were corrected for the basis's Pulay stress. Moments, parallel on each face, were tried on the atoms that lose bonds, in the rigid cut and in any low slab with a gap under 0.6 eV. A magnetic state is given if it's over 4 meV lower, so where moments are just setting in, a traction can be too high by a few per cent of the peak. PBEsol and r²SCAN+rVV10 repeated the key energies, and the traction at r²SCAN's peak, as single points on its structures, strained to their own lattices, but for r²SCAN+rVV10, which is on r²SCAN's. HSE06 repeated the relaxed work on the unstrained structures and 36 k-points, with r²SCAN's change to the finer mesh added. The other functionals had the starting moments of r²SCAN's magnetic states, and tried no others. Bader's charges are from critic2. Neighbours are listed out to 1.90 Å, or to 1.22 times the nearest one's distance if that is more, and gaps are those on the k-mesh. There is no spin–orbit coupling, zero-point motion or temperature.", "known_errors": "On the cases calculated so far, the main method missed its check against published measurements, most of them taken from abstracts or at second hand: Griffith's toughness was off by 31% (0.18 MPa√m) at the median of 37 measured planes of brittle crystals, and too low in 25, and the order was right in 92% of the pairs whose measurements differ by over 30%. The plane of lowest toughness was one that is seen to cleave most readily in 36 of 47 crystals. In a sample of planes, a finer k-mesh or a thicker slab moved the work by under 1%, but by 3% where a face reconstructs deeply. Single points in a second code, our DFT code, on the same structures gave most works within 2%, and all within about 4%. With dispersion a slab still attracts its images: twice the vacuum raised such functionals' works by up to 0.013 J/m², which is 3% of a layered crystal's. A harder search of the wider cells was then added wherever a wider form competes, except in metallic elements, but such a plane may have a still lower one. The traction is that of the cut of the lowest rigid work, and on the learned potential another cut's peak is over 10% lower in 4% of planes.", "doubts": ["Some of these results are doubtful; see the notes after them."], "rigid_work_of_separation_J_per_m2": {"r2SCAN": 13.24, "PBEsol": 13.59, "r2SCAN+rVV10": 13.84}, "relaxed_work_of_separation_in_a_wider_cell_J_per_m2": {"r2SCAN": 8.38, "PBEsol": 9.11, "r2SCAN+rVV10": 9.19, "HSE06": 8.73}, "agreement_on_the_lowest_work": "The methods span 0.81 J/m², or 9% of their mean size.", "peak_traction_GPa": {"r2SCAN": 101.2, "PBEsol": 99.3, "r2SCAN+rVV10": 102.4}, "agreement_on_the_traction": "The methods span 3.1 GPa, or 3% of their mean size.", "opening_at_the_peak_r2SCAN_ang": 0.51, "Griffith_toughness_r2SCAN_MPa_sqrt_m": [2.81, 2.81], "stiffness_along_the_normal_r2SCAN_GPa": 1058, "cut": {"bonds_broken_in_the_cell": "1 B–N of 1.58 Å", "outermost_atoms": "1 B on the upper face and 1 N on the lower", "gap_between_its_atomic_planes_ang": 1.58, "bonds_broken_per_nm2": 17.8, "rigid_work_per_broken_bond_r2SCAN_eV": 4.63}, "perfect_crystal_r2SCAN": {"space_group": "P6_3mc (186)", "conventional_cell_to_which_the_indices_refer": {"a_ang": 2.544, "c_ang": 4.209, "gamma": 120.0}, "gap_eV": 5.72, "atoms": [{"element": "N", "neighbours_ang": "3 B at 1.561, 1 B at 1.577", "bader_charge_e": -2.25}, {"element": "B", "neighbours_ang": "3 N at 1.561, 1 N at 1.577", "bader_charge_e": 2.25}]}, "rigid_opening_r2SCAN": {"columns": ["opening_ang", "energy_J_per_m2", "traction_GPa", "gap_eV", "largest_moment_muB"], "rows": ["0 | 0.0 | -0.02 | 5.72 | –", "0.15 | 0.538 | 63.6 | 5.53 | –", "0.3 | 1.73 | 91.4 | 5.11 | –", "0.45 | 3.184 | 100.6 | 4.53 | –", "0.51 | 3.79 | 101.2 | 4.1 | –", "0.6 | 4.696 | 100.0 | 3.5 | –", "0.8 | 6.623 | 91.9 | 2.36 | –", "1.05 | 8.742 | 77.5 | 1.32 | –", "1.4 | 10.689 | 40.9 | 0.62 | 0.38", "1.9 | 12.131 | 19.9 | 0.39 | 0.45", "2.6 | 12.989 | 5.69 | 0.0 | 0.48", "3.6 | 13.212 | 0.65 | 0.0 | 0.5", "apart | 13.244 | – | 0.0 | 0.51"]}, "starts_on_the_coarser_mesh_r2SCAN": [{"start": "the rigid cut", "work_J_per_m2": 12.35}, {"start": "the potential's lowest", "work_J_per_m2": 11.93}, {"start": "a trial of moments", "work_J_per_m2": 11.26}, {"start": "a trial of moments", "work_J_per_m2": 10.93}, {"start": "a trial of moments on every atom", "ended": "as the one given"}, {"start": "a shake of the best"}, {"start": "the potential's lowest", "cells": 4, "cut": "another, which is stepped", "work_J_per_m2": 8.84}, {"start": "the potential's lowest", "cells": 4, "work_J_per_m2": 10.01, "ended": "with atoms on another element's sites, and so was left out"}, {"start": "a trial of moments", "cells": 4, "work_J_per_m2": 9.15, "ended": "before it had converged"}, {"start": "a shake of the best", "cells": 4, "cut": "another, which is stepped", "work_J_per_m2": 8.84}, {"start": "the potential's lowest", "cells": 4, "cut": "another, which is stepped", "work_J_per_m2": 8.38, "ended": "as the one given"}, {"start": "a shake of the best", "cells": 4, "cut": "another, which is stepped", "work_J_per_m2": 8.38}], "relaxed_slab_r2SCAN": {"slab_gap_eV": 0.0, "work_function_eV": {"upper_face": 3.51, "lower_face": 5.71}, "moment_muB_per_cell": 1.36, "outermost_atoms_of_the_upper_face": [{"element": "B", "depth_ang": 0.0, "moved_outwards_ang": -0.09, "moved_sideways_ang": 1.47, "neighbours_ang": "3 N at 1.510", "bader_charge_e": 1.83, "moment_muB": 0.36}, {"element": "N", "depth_ang": 0.35, "moved_outwards_ang": 0.09, "moved_sideways_ang": 0.0, "neighbours_ang": "3 B at 1.510, 1 B at 1.644", "bader_charge_e": -2.31, "moment_muB": -0.03}, {"element": "B", "depth_ang": 1.99, "moved_outwards_ang": 0.03, "moved_sideways_ang": 0.0, "neighbours_ang": "3 N at 1.550, 1 N at 1.644", "bader_charge_e": 2.23, "moment_muB": 0.03}, {"element": "N", "depth_ang": 2.49, "moved_outwards_ang": 0.06, "moved_sideways_ang": 0.0, "neighbours_ang": "3 B at 1.550, 1 B at 1.612", "bader_charge_e": -2.25, "moment_muB": 0.01}], "outermost_atoms_of_the_lower_face": [{"element": "N", "depth_ang": 0.0, "moved_outwards_ang": 3.53, "moved_sideways_ang": 0.0, "neighbours_ang": "3 B at 1.469", "bader_charge_e": -2.26, "moment_muB": 0.0}, {"element": "B", "depth_ang": 0.01, "moved_outwards_ang": 4.05, "moved_sideways_ang": 0.0, "neighbours_ang": "3 N at 1.469", "bader_charge_e": 2.26, "moment_muB": 0.0}], "structure": {"cell_ang": [[2.544, 0.0, 0.0], [1.272, 2.203, 0.0], [0.0, 0.0, 35.4]], "atoms_ang": ["N -1.273 0.733 6.250", "B -1.273 -0.735 6.255", "N -1.273 -0.735 9.686", "B -1.273 0.733 9.690", "N -1.273 0.733 13.121", "B -1.273 -0.735 13.132", "N -1.273 -0.735 16.161", "B -1.273 0.733 16.476", "N -1.273 0.733 18.211", "B -1.273 -0.735 18.738", "N -1.273 -0.735 20.315", "B -1.273 0.733 20.843", "N -1.273 0.733 22.444", "B -1.273 -0.735 22.948", "N -1.273 -0.735 24.557", "B -1.273 0.733 25.061", "N -1.273 0.733 26.673", "B -1.273 -0.735 27.167", "N -1.273 -0.735 28.811", "B -1.273 2.202 29.160"]}}, "slab_in_the_wider_cell_r2SCAN": {"cell": "5.09 × 5.09 Å at 60°", "sort": "a stepped cut, which shares the atoms otherwise between the sides", "slab_gap_eV": 1.18, "ionisation_energy_of_the_highest_filled_level_which_may_be_a_surface_state_eV": {"upper_face": 3.73, "lower_face": 2.57}, "outermost_atoms_of_the_upper_face": [{"element": "B", "depth_ang": 0.0, "neighbours_ang": "2 N at 1.423, 1 N at 1.544", "bader_charge_e": 2.28}, {"element": "N", "depth_ang": 0.17, "neighbours_ang": "3 B at 1.544, 1 B at 1.679", "bader_charge_e": -2.26}, {"element": "N", "depth_ang": 0.18, "neighbours_ang": "2 B at 1.423, 1 B at 1.570", "bader_charge_e": -2.25}, {"element": "B", "depth_ang": 1.74, "neighbours_ang": "1 N at 1.545, 1 N at 1.570, 2 N at 1.592", "bader_charge_e": 2.24}, {"element": "B", "depth_ang": 1.85, "neighbours_ang": "3 N at 1.537, 1 N at 1.679", "bader_charge_e": 2.24}], "outermost_atoms_of_the_lower_face": [{"element": "N", "depth_ang": 0.0, "neighbours_ang": "3 B at 1.466", "bader_charge_e": -2.26}, {"element": "B", "depth_ang": 0.01, "neighbours_ang": "3 N at 1.469", "bader_charge_e": 2.26}, {"element": "B", "depth_ang": 0.03, "neighbours_ang": "2 N at 1.464, 1 N at 1.480", "bader_charge_e": 2.26}, {"element": "N", "depth_ang": 0.09, "neighbours_ang": "3 B at 1.480", "bader_charge_e": -2.24}], "structure": {"cell_ang": [[5.088, 0.0, 0.0], [2.544, 4.406, 0.0], [0.0, 0.0, 33.5]], "atoms_ang": ["N -1.272 -0.733 9.989", "N -0.066 1.509 9.881", "N 1.272 -0.808 9.882", "N 2.609 1.509 9.881", "B 1.272 0.742 6.689", "B 0.085 2.988 10.510", "B 1.272 0.736 10.213", "B 2.459 2.988 10.510", "N 0.000 0.007 6.677", "N 1.272 2.210 6.678", "N 2.544 0.007 6.677", "N 3.816 2.210 6.764", "B -0.009 -1.456 6.706", "B -1.272 2.205 9.335", "B 2.552 -1.456 6.706", "B 3.816 0.731 6.707", "N -1.272 -0.734 14.140", "N 0.000 1.469 14.140", "N 1.272 -0.734 14.140", "N 2.544 1.469 14.140", "B -1.272 0.638 10.509", "B 0.000 2.938 14.667", "B 1.272 0.734 14.667", "B 2.544 2.938 14.667", "N -1.272 0.735 12.058", "N 0.000 2.938 12.058", "N 1.272 0.735 11.966", "N 2.543 2.938 12.058", "B -1.272 -0.733 12.592", "B 0.005 1.466 12.553", "B 1.272 -0.727 12.553", "B 2.538 1.466 12.553", "N -1.272 -0.734 18.349", "N 0.000 1.469 18.349", "N 1.272 -0.734 18.349", "N 2.544 1.469 18.349", "B -1.272 0.734 14.667", "B 0.000 2.938 18.876", "B 1.272 0.734 18.876", "B 2.544 2.938 18.876", "N -1.272 0.734 16.244", "N 0.000 2.938 16.244", "N 1.272 0.734 16.244", "N 2.544 2.938 16.244", "B -1.272 -0.734 16.772", "B 0.000 1.469 16.772", "B 1.272 -0.734 16.772", "B 2.544 1.469 16.772", "N -1.272 -0.736 22.556", "N 0.000 1.467 22.556", "N 1.272 -0.736 22.552", "N 2.544 1.467 22.556", "B -1.272 0.734 18.876", "B 0.002 2.934 23.081", "B 1.272 0.735 23.081", "B 2.541 2.934 23.081", "N -1.272 0.733 20.452", "N 0.000 2.936 20.451", "N 1.272 0.733 20.451", "N 2.543 2.936 20.451", "B -1.272 -0.735 20.981", "B -0.001 1.468 20.981", "B 1.272 -0.735 20.979", "B 2.544 1.468 20.981", "N -1.272 -0.784 26.795", "N 0.040 1.490 26.795", "N 1.272 -0.737 26.800", "N 2.503 1.490 26.795", "B -1.272 0.733 23.093", "B 0.057 2.902 26.970", "B 1.272 0.798 26.970", "B 2.486 2.902 26.970", "N -1.272 0.732 24.664", "N -0.003 2.937 24.656", "N 1.272 0.728 24.656", "N 2.547 2.937 24.656", "B -1.272 -0.707 25.227", "B -0.026 1.451 25.227", "B 1.272 -0.737 25.121", "B 2.570 1.451 25.227"]}}, "notes_on_the_results": {"doubts": ["The narrow slab's relaxation reaches its held middle, whose bonds changed by up to 10.0% and whose forces reach 1.7 eV/Å. So a thicker slab may give a lower work.", "The narrow slab relaxed without the dipole correction, though its faces' levels differ by 2.2 eV. With it its ions would move a little, and those levels with them.", "Atoms over 2 Å below the narrow slab's faces moved by up to 2.7 Å, which in a metastable crystal may begin another phase. Part of the gain would then be the crystal's, and grow with the slab's thickness.", "The cut's two faces differ, and charge or a field can pass between them through so thin a slab. The work may then depend on its thickness. The rigid cut has no gap, as is usual for a polar cut, whose work may be much lower with a stepped cut in a larger cell than was searched."]}, "run_times": ["r²SCAN relaxation of the crystal, in VASP (4 atoms): 133 s on 16 vCPUs (AMD EPYC).", "a search of cuts and their faces on the learned potential PET-MAD, 2 runs (20 atoms): 184 to 261 s each on 16 vCPUs (AMD EPYC, Intel Xeon).", "r²SCAN relaxation of a slab, in VASP, 5 runs (20 atoms): 801 to 3,875 s each on 16 vCPUs (AMD EPYC).", "r²SCAN relaxation of a slab, from a shake, in VASP (20 atoms): 2,226 s on 16 vCPUs (AMD EPYC).", "r²SCAN single point of the closed cell, in VASP, 2 runs (20 atoms): 30 to 99 s each on 16 vCPUs (AMD EPYC, Intel Xeon).", "r²SCAN single point of a slab, in VASP, 3 runs (20 atoms): 160 to 475 s each on 16 vCPUs (AMD EPYC).", "r²SCAN single point of a partly opened cut, in VASP, 11 runs (20 atoms): 69 to 348 s each on 16 vCPUs (AMD EPYC, Intel Xeon).", "PBEsol relaxation of the crystal, in VASP (4 atoms): 25 s on 16 vCPUs (AMD EPYC).", "PBEsol single point of the closed cell, in VASP (20 atoms): 50 s on 16 vCPUs (Intel Xeon).", "PBEsol single point of a slab, in VASP, 3 runs (20 atoms): 242 to 511 s each on 16 vCPUs (AMD EPYC, Intel Xeon).", "PBEsol single point of a partly opened cut, in VASP (20 atoms): 53 s on 16 vCPUs (Intel Xeon).", "r²SCAN+rVV10 single point of the closed cell, in VASP (20 atoms): 90 s on 16 vCPUs (AMD EPYC).", "r²SCAN+rVV10 single point of a slab, in VASP, 2 runs (20 atoms): 283 to 386 s each on 16 vCPUs (AMD EPYC, Intel Xeon).", "r²SCAN+rVV10 single point of a partly opened cut, in VASP (20 atoms): 121 s on 16 vCPUs (AMD EPYC).", "HSE06 single point of the closed cell, in VASP (20 atoms): 225 s on 32 vCPUs (Intel Xeon).", "HSE06 single point of a slab, in VASP, 3 runs (20 to 80 atoms): 2,869 to 21,142 s each on 32 vCPUs (AMD EPYC, Intel Xeon).", "a search of faces in a wider cell on the learned potential PET-MAD, 8 runs (40 to 80 atoms): 1,589 to 11,415 s each on 16 vCPUs (AMD EPYC).", "r²SCAN relaxation of a slab, in VASP, 12 runs (80 atoms): 1,414 to 9,314 s each on 32 vCPUs (AMD EPYC, Intel Xeon).", "r²SCAN relaxation of a slab, from a shake, in VASP, 3 runs (80 atoms): 3,904 to 6,418 s each on 32 vCPUs (AMD EPYC, Intel Xeon).", "r²SCAN trial of moments, in VASP (80 atoms): 3,317 s on 32 vCPUs (Intel Xeon).", "r²SCAN single point of a slab, in VASP, 5 runs (80 atoms): 226 to 4,731 s each on 32 vCPUs (AMD EPYC, Intel Xeon).", "PBEsol single point of a slab, in VASP, 2 runs (80 atoms): 620 to 1,352 s each on 32 vCPUs (AMD EPYC, Intel Xeon).", "r²SCAN+rVV10 single point of a slab, in VASP, 2 runs (80 atoms): 911 to 6,498 s each on 32 vCPUs (AMD EPYC, Intel Xeon).", "r²SCAN phonons and stiffness of the unstrained crystal, in VASP (32 atoms): 1,025 s on 32 vCPUs (Intel Xeon)."]}